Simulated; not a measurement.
{"stack": "amorphous HfO₂ on monolayer MoS₂", "model": "The clean cell has 198 atoms and is 12.7 × 11.0 Å in the plane. It repeats 6 Å of monolayer MoS₂ and 13 Å of amorphous HfO₂, with no vacuum. The periodic stack alternates unstrained monolayer MoS₂ with amorphous HfO₂, whose outermost O atoms are 11 Å apart, across van der Waals gaps. One S atom has a weak bond of 2.9 Å to an exposed Hf. The oxide's faces have 2.9 hydroxyl groups per nm². The oxide was melted and quenched alone, between flat walls, on the learned potential NEP89, and then annealed on the learned potential PET-MAD, while a restraint kept the film from polarising along the normal. This one was chosen from 8 that r²SCAN+rVV10 relaxed, by their energies, gaps, built-in fields and odd coordinations. r²SCAN+rVV10 aged it by keeping whichever of 252 local disturbances lowered it without ordering the glass further, and relaxed its atoms and its period. It is one model of many possible local structures.", "method": "Plane-wave PAW DFT, with waves that fade out about a cutoff of 510 eV and end at 561, the one k-point (¼, ¼, ¼) and 0.01 eV of Gaussian smearing. The meta-GGA r²SCAN and the screened hybrid HSE06 each relaxed all the atoms, at a fixed lattice. In this stack r²SCAN has rVV10 and HSE06 has D3(BJ), and the others have no dispersion. A layer's band edges are calculated apart, in the same functional on a k-mesh, and lined up by the potential at its inner atoms. They are the bulk material's, and lack a thin layer's confinement, though a monolayer's are those of the lone sheet. A crystal's have r²SCAN's shift from spin–orbit coupling, which nothing else has, and a glass's lie in the tails of its bands. The edges of MoS₂ are its lone monolayer's, over the whole zone and with r²SCAN's shift from spin–orbit coupling. The edges of amorphous HfO₂ are the mean highest filled and lowest empty levels of 6 bulk cells of about 110 atoms. They lie in its bands' tails, lack spin–orbit coupling, and in HSE06 scatter by 0.10 and 0.05 eV. Learned potentials quenched those cells, which were picked from more for a low energy and a wide gap, and DFT relaxed them.", "known_errors": "Against 36 measured valence offsets at insulators, HSE06 was 0.73 eV off on average (36% of their size), mostly too low. That missed our marks, but beat predicting no change between like cases. Against 21 measured barriers for electrons, counted from either edge of the channel, HSE06 was 0.62 eV off on average (19% of their size). That missed our marks, but beat predicting no change between like cases. Laboratories differ by over 1 eV on several of these pairs, and many samples have an interlayer that these stacks lack. So small an interface with a glass has a dipole of its own: over the unstrained models of SiO₂ on Si(001), HSE06's barrier for holes runs from 3.4 to 4.1 eV, a range of 18%.", "band_offsets": [{"at": "interface 1, monolayer MoS₂ under amorphous HfO₂", "from": "monolayer MoS₂", "into": "amorphous HfO₂", "barrier for holes, eV": {"HSE06": 0.82, "HISS": 1.25, "TASK": 0.36, "r²SCAN": 0.41}, "barrier for electrons, eV": {"HSE06": 2.62, "HISS": 2.96, "TASK": 3.2, "r²SCAN": 2.27}}, {"at": "interface 2, monolayer MoS₂ over amorphous HfO₂", "from": "monolayer MoS₂", "into": "amorphous HfO₂", "barrier for holes, eV": {"HSE06": 0.91, "HISS": 1.33, "TASK": 0.42, "r²SCAN": 0.51}, "barrier for electrons, eV": {"HSE06": 2.52, "HISS": 2.88, "TASK": 3.14, "r²SCAN": 2.18}}], "layers": [{"material": "monolayer MoS₂", "heights_angstrom": [0.0, 6.2], "monolayer_gap_eV": {"HSE06": 2.12, "HISS": 2.14, "TASK": 1.76, "r²SCAN": 1.73}, "HSE06's slope of an electron's energy along z, eV/nm, by a fit that is drawn towards zero where the sites scatter": 0.01}, {"material": "amorphous HfO₂", "heights_angstrom": [6.2, 19.6], "bulk_gap_eV": {"HSE06": 5.55, "HISS": 6.36, "TASK": 5.32, "r²SCAN": 4.42}, "HSE06's slope of an electron's energy along z, eV/nm, by a fit that is drawn towards zero where the sites scatter": -0.07}], "this_cell's_own_gap_at_its_k_point_eV": {"HSE06": 2.24, "HISS": 2.34, "TASK": 1.8, "r²SCAN": 1.87}, "structure_in_HSE06": {"lattice_angstrom": [[12.69, 0.0, 0.0], [0.0, 10.99, 0.0], [0.0, 0.0, 19.602]], "symbols": ["Mo", "S", "S", "S", "S", "Mo", "S", "S", "Mo", "S", "S", "Mo", "S", "S", "S", "S", "Mo", "S", "S", "Mo", "S", "S", "Mo", "S", "S", "Mo", "S", "S", "Mo", "S", "S", "Mo", "S", "S", "Mo", "S", "S", "Mo", "S", "S", "Mo", "Mo", "S", "S", "Mo", "S", "S", "Mo", "Hf", "Hf", "Hf", "Hf", "Hf", "Hf", "Hf", "Hf", "Hf", "Hf", "Hf", "Hf", "Hf", "Hf", "Hf", "Hf", "Hf", "Hf", "Hf", "Hf", "Hf", "Hf", "Hf", "Hf", "Hf", "Hf", "Hf", "Hf", "Hf", "Hf", "Hf", "Hf", "Hf", "Hf", "Hf", "Hf", "Hf", "Hf", "Hf", "Hf", "Hf", "Hf", "Hf", "Hf", "Hf", "Hf", "O", "O", "O", "O", "O", "O", "O", "O", "O", "O", "O", "O", "O", "O", "O", "O", "O", "O", "O", "O", "O", "O", "O", "O", "O", "O", "O", "O", "O", "O", "O", "O", "O", "O", "O", "O", "O", "O", "O", "O", "O", "O", "O", "O", "O", "O", "O", "O", "O", "O", "O", "O", "O", "O", "O", "O", "O", "O", "O", "O", "O", "O", "O", "O", "O", "O", "O", "O", "O", "O", "O", "O", "O", "O", "O", "O", "O", "O", "O", "O", "O", "O", "O", "O", "O", "O", "O", "O", "O", "O", "O", "O", "O", "O", "O", "O", "H", "H", "H", "H", "H", "H", "H", "H"], "positions_angstrom": [[12.41, 0.45, 3.09], [1.28, 1.36, 4.63], [1.3, 1.38, 1.56], [12.4, 4.15, 4.63], [12.41, 4.12, 1.55], [2.88, 0.47, 3.1], [4.47, 1.38, 4.64], [4.45, 1.38, 1.56], [1.29, 3.2, 3.11], [2.89, 4.13, 4.64], [2.88, 4.12, 1.57], [12.41, 5.96, 3.07], [1.3, 6.88, 4.62], [1.31, 6.87, 1.54], [12.41, 9.59, 4.59], [12.42, 9.63, 1.52], [6.05, 0.47, 3.09], [7.63, 1.39, 4.62], [7.63, 1.38, 1.54], [4.47, 3.21, 3.1], [6.06, 4.14, 4.62], [6.04, 4.12, 1.54], [2.88, 5.96, 3.1], [4.48, 6.87, 4.63], [4.45, 6.89, 1.57], [1.3, 8.7, 3.07], [2.87, 9.61, 4.63], [2.89, 9.64, 1.55], [9.22, 0.48, 3.08], [10.8, 1.38, 4.62], [10.82, 1.39, 1.57], [7.64, 3.22, 3.07], [9.22, 4.14, 4.61], [9.24, 4.12, 1.55], [6.05, 5.96, 3.08], [7.64, 6.88, 4.6], [7.63, 6.88, 1.53], [4.47, 8.71, 3.1], [6.06, 9.62, 4.63], [6.04, 9.63, 1.56], [10.82, 3.22, 3.1], [9.22, 5.96, 3.06], [10.8, 6.88, 4.58], [10.82, 6.86, 1.52], [7.63, 8.7, 3.07], [9.24, 9.6, 4.57], [9.23, 9.65, 1.55], [10.83, 8.7, 3.04], [7.08, 8.92, 16.57], [5.03, 7.75, 14.33], [8.08, 6.3, 14.4], [2.97, 3.99, 11.46], [6.58, 2.6, 8.66], [8.28, 9.31, 12.76], [1.62, 9.45, 14.37], [10.3, 1.57, 11.32], [4.25, 2.46, 17.09], [4.61, 6.99, 11.29], [9.61, 4.41, 9.6], [9.1, 10.07, 9.4], [11.59, 4.79, 15.17], [7.77, 1.56, 17.5], [3.23, 8.24, 8.62], [11.2, 0.36, 14.13], [1.8, 6.07, 13.98], [1.3, 0.72, 16.7], [12.2, 4.68, 11.63], [11.25, 2.09, 17.03], [3.08, 0.53, 8.31], [10.72, 1.2, 7.54], [4.66, 4.48, 14.44], [5.92, 0.91, 14.44], [5.96, 10.23, 8.84], [0.09, 5.83, 8.56], [1.03, 2.87, 8.33], [0.85, 7.73, 17.24], [3.59, 4.74, 8.29], [7.22, 5.09, 17.33], [7.2, 7.07, 9.26], [11.07, 7.95, 14.05], [10.21, 7.13, 17.11], [10.29, 10.19, 17.34], [1.17, 0.53, 11.18], [8.56, 3.03, 14.28], [3.82, 5.99, 17.44], [4.04, 10.21, 11.86], [3.91, 9.51, 16.84], [6.85, 4.16, 11.56], [12.64, 9.3, 8.39], [1.24, 3.98, 17.28], [1.34, 2.6, 14.14], [0.87, 7.96, 11.17], [7.1, 1.07, 11.43], [10.22, 7.36, 10.93], [2.95, 3.22, 9.58], [7.87, 6.96, 16.48], [9.19, 5.67, 18.22], [1.27, 7.54, 9.05], [11.0, 5.02, 8.33], [6.48, 6.22, 11.07], [5.68, 6.1, 18.52], [7.14, 10.88, 13.17], [10.21, 0.54, 15.8], [6.87, 2.43, 13.04], [5.78, 10.58, 10.77], [3.57, 9.1, 14.83], [3.77, 6.54, 13.13], [1.8, 2.3, 12.1], [5.66, 9.47, 18.13], [5.95, 2.54, 10.53], [7.84, 4.55, 15.51], [9.29, 7.41, 12.99], [10.26, 5.35, 11.37], [5.82, 1.57, 17.91], [5.72, 10.32, 15.66], [3.05, 8.29, 10.74], [1.37, 7.54, 15.36], [5.21, 8.61, 12.48], [1.72, 0.54, 14.66], [7.48, 4.38, 9.56], [6.72, 6.3, 7.56], [9.82, 1.7, 13.3], [0.96, 4.56, 15.31], [5.16, 1.1, 8.25], [9.76, 1.28, 18.18], [10.46, 0.72, 9.44], [11.89, 10.67, 7.26], [12.05, 2.58, 7.33], [3.16, 0.18, 10.32], [4.56, 0.64, 13.04], [8.1, 10.53, 17.16], [11.1, 3.2, 10.58], [2.28, 2.59, 16.1], [7.2, 8.33, 14.38], [1.66, 9.68, 16.63], [11.65, 8.47, 17.92], [9.14, 10.8, 7.35], [3.62, 6.63, 7.64], [1.59, 4.78, 7.61], [1.66, 5.92, 17.84], [5.29, 8.1, 9.56], [9.98, 8.72, 15.87], [0.54, 4.27, 9.87], [12.2, 6.55, 10.45], [2.07, 10.24, 12.48], [12.09, 0.13, 17.4], [12.01, 6.53, 16.43], [0.43, 9.72, 10.35], [0.57, 2.21, 18.0], [5.31, 4.52, 16.59], [3.46, 5.84, 15.46], [5.26, 7.82, 16.35], [12.05, 0.77, 12.19], [3.36, 0.53, 17.29], [8.95, 2.82, 7.9], [7.83, 3.45, 18.13], [7.49, 0.68, 9.25], [3.27, 4.0, 18.04], [4.9, 4.23, 12.3], [2.48, 2.04, 7.22], [10.7, 8.85, 9.4], [12.14, 7.53, 7.35], [10.02, 6.19, 15.13], [12.27, 9.6, 14.52], [11.86, 4.08, 17.15], [1.05, 1.13, 9.29], [9.09, 6.44, 9.43], [3.71, 5.54, 10.18], [8.45, 8.55, 10.85], [7.55, 9.0, 8.48], [1.53, 7.88, 13.02], [8.87, 10.93, 11.31], [7.55, 1.8, 15.54], [1.52, 5.4, 11.96], [12.33, 3.59, 13.36], [8.2, 4.69, 13.04], [10.21, 3.29, 15.45], [4.29, 9.81, 7.82], [6.04, 5.97, 14.19], [8.55, 2.64, 11.03], [3.08, 7.92, 17.79], [12.21, 6.16, 13.65], [5.32, 3.89, 7.8], [12.46, 1.76, 15.34], [4.81, 2.51, 15.14], [2.8, 4.02, 13.68], [11.64, 8.27, 12.12], [9.97, 9.84, 13.52], [9.03, 8.53, 18.26], [1.89, 9.79, 7.95], [9.02, 3.41, 7.14], [9.04, 10.12, 6.67], [11.27, 7.44, 6.95], [6.29, 5.44, 7.45], [5.84, 6.88, 19.05], [8.93, 8.41, 19.21], [5.84, 10.34, 18.49], [9.56, 4.88, 18.62]]}, "run_times": ["r²SCAN relaxation (198 atoms): 98 s on 16 vCPUs (AMD EPYC).", "r²SCAN single point with a search for lower states in the DFT code (198 atoms): 454 s on 16 vCPUs (AMD EPYC).", "HSE06 relaxation (198 atoms): 648 s on 16 vCPUs (AMD EPYC).", "HSE06 single point with a search for lower states in the DFT code (198 atoms): 58 s on one H200.", "HISS single point with a search for lower states in the DFT code (198 atoms): 92 s on one H100.", "TASK single point with a search for lower states in the DFT code (198 atoms): 451 s on 16 vCPUs (AMD EPYC)."]}